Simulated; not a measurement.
{"property": "how strain changes a hop's barrier", "host": "α-quartz", "formula": "SiO2", "defect": "an interstitial Br", "symbol": "Br_i", "method": "Plane-wave PAW DFT, in a supercell of 144 sites with one k-point away from Γ, Gaussian smearing of 0.01 eV and no symmetry, at 0 K and without vibrations, dispersion or spin–orbit coupling. The starts are the lowest form and the highest saddle of the lowest path for long-range travel that a search with elastic bands had found in r²SCAN, without strain and with an older build. r²SCAN relaxed the atoms to 0.005 eV/Å without strain, and to 0.01 at each strain of the series. The saddle, to twice those forces, came from a minimum-mode search that tested its curvature and order once but not its ends, and was mostly followed by relaxations across that mode and our own Newton steps along it. HSE06 and PBEsol each moved the atoms again, without strain. Each method has its own lattice and elastic constants, and its cutoff's middle is 570 eV in r²SCAN, 510 eV in HSE06 and 510 eV in PBEsol. Each relaxed cell was searched for lower electronic states. A strained one starts from the unstrained structure and magnetic order, so another form may come lower under strain. Dipoles come from the stress less the perfect supercell's, averaged over the defect's own symmetry. Charged formation energies have Kumagai and Oba's correction, with r²SCAN's static permittivity and its slope in the strain. Their dipoles take the band edge's own slope, in place of the program's estimated offset. A barrier is a plain difference of energies.", "no_result": "In this supercell r²SCAN's search didn't end on that hop's saddle, above its lowest form.", "run_times": ["r²SCAN relaxation and search for lower states of the perfect supercell, in the DFT code (144 atoms): 97 s on 8 vCPUs (AMD EPYC).", "r²SCAN relaxation and search for lower states, in the DFT code (145 atoms): 184 s on 8 vCPUs (AMD EPYC).", "r²SCAN relaxations and searches for lower states under strain of the perfect supercell, in the DFT code, 4 runs (144 atoms): 152 to 279 s each on 8 vCPUs (AMD EPYC).", "r²SCAN relaxations and searches for lower states under strain, in the DFT code (145 atoms): 1,024 s on 8 vCPUs (AMD EPYC).", "r²SCAN saddle search and search for lower states, in the DFT code (145 atoms): 795 s on 8 vCPUs (AMD EPYC).", "r²SCAN saddle searches and searches for lower states under strain, in the DFT code (145 atoms): 1,750 s on 8 vCPUs (AMD EPYC).", "HSE06 relaxation and search for lower states of the perfect supercell, in the DFT code (144 atoms): 24 s on one H200.", "HSE06 relaxation and search for lower states, in the DFT code (145 atoms): 21 s on one H200.", "HSE06 saddle search and search for lower states, in the DFT code (145 atoms): 58 s on one H200.", "PBEsol relaxation and search for lower states of the perfect supercell, in the DFT code (144 atoms): 44 s on 8 vCPUs (AMD EPYC).", "PBEsol relaxation and search for lower states, in the DFT code (145 atoms): 90 s on 8 vCPUs (Intel Xeon).", "PBEsol saddle search and search for lower states, in the DFT code (145 atoms): 563 s on 8 vCPUs (Intel Xeon)."]}